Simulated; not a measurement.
{"formula": "FrKTe4", "space_group": "P4/mmm", "property": "orbital make-up of the electronic states", "method": {"name": "r²SCAN+rVV10, with Löwdin's projections of the states", "program": "our DFT code", "known_error": "In our tests on 61 crystals, our DFT code and VASP agreed within 0.05 eV on a centre and 1 point on a share nine times in ten, but another choice of orbitals often changes a share by 10 to 60% of itself, and typically moves a centre by 0.1 eV, or by 0.3 for an early metal's d and 0.7 for a metal's p."}, "notes": ["Our DFT code projects the states on free atoms' orbitals, made orthogonal by Löwdin's method, and our own script averages over energy, so counts and shares are approximate.", "A shell's centre is the mean energy of the middle 80% of its filled states, over all its element's atoms, and its marks are the means around their 10% and 90% points. Its count includes its share of the bonds, so a formally empty shell has one too.", "Energies are from the Fermi level, and states are counted down to −17 eV. A shell may have gaps between its marks, so its centre is a mean and needn't be a level. Weight in a distant band can pull a mark far out, and the centre too.", "Densities of states are of both spins, and are converged to about 5%, except beside narrow peaks and in dips. Those at the Fermi level are averaged over about 0.1 eV, so beside a steep edge they take in its tail.", "The empty d shells of Fr and K aren't projected on, though those of Ca, Sr and Ba are. So the other atoms' figures take in part of that weight, and can read up to about a fifth higher than they would beside one of those three.", "The rest of the states lies in shells that aren't named, such as most elements' outer s, or in no orbital, as between the atoms. Most metals' empty p shells aren't projected on, so their neighbours' counts and shares take in part of that weight.", "These states are calculated without spin–orbit coupling, which would split Te 5p.", "The remaining notes are on the crystal's structure and ground state.", "Nearly all the compounds of Fr from which the hull is built are copies of like elements' compounds, so a missing competing phase is likelier than usual."], "values": {"filled_shells": {"K 3p": {"electrons_per_atom": 6.0, "centre_eV": -14.45, "lower_mark_eV": -14.5, "upper_mark_eV": -14.4}, "Te 5s": {"electrons_per_atom": 1.9, "centre_eV": -11.02, "lower_mark_eV": -12.5, "upper_mark_eV": -7.5}, "Te 5p": {"electrons_per_atom": 4.4, "centre_eV": -2.54, "lower_mark_eV": -5.4, "upper_mark_eV": -0.7}}, "states_at_the_fermi_level_per_eV_per_atom": 0.27, "mean_states_per_eV_per_atom_in_ranges_from_the_fermi_level": {"−1.5 to 0 eV": 0.5, "−0.3 to 0 eV": 0.33, "0 to 0.3 eV": 0.24, "0 to 1.5 eV": 0.26}, "shares_at_the_fermi_level_percent": {"Te 5p": 91, "Te 5s": 6, "the rest": 3}, "states_at_the_fermi_level_per_eV_per_atom_of_its_element": {"Te 5s": 0.023, "Te 5p": 0.37}}, "structure": {"cell": {"a": 4.489, "c": 12.013}, "sites": [["Fr", "1a", 0, 0, 0], ["K", "1d", 0.5, 0.5, 0.5], ["Te", "4i", 0, 0.5, 0.2683]], "relaxed_in": "r²SCAN+rVV10", "starting_structure": "a guess, made by putting other elements into another crystal's structure, with its cell estimated from like compounds, by learned potentials and a fit to DFT's volumes"}, "ground_state": {"method": "r²SCAN+rVV10", "program": "our DFT code", "energy_above_hull_meV_per_atom": 65, "magnetic_order": "none"}, "notes_on_the_results": {"notes": ["Within 1.5 eV of the Fermi level the density of states, per eV and atom and averaged over about 0.1 eV, is highest (0.73) at the lower end of that range. Within 1.5 eV of the Fermi level it is lowest (0.24) at +0.35 eV."]}, "run_times": {"this_property": ["Our DFT code, r²SCAN+rVV10 single point with density of states (6 atoms, 192 k-points, 1,350-point k-mesh for the density of states): 17 s on 16 vCPUs (Intel Xeon)."]}}